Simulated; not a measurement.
{"property": "how strain changes a point defect's energies", "host": "silicon", "formula": "Si", "defect": "Cu on a site of Si", "symbol": "Cu_Si", "method": "Plane-wave PAW DFT, in a supercell of 256 sites with one k-point away from Γ, Gaussian smearing of 0.01 eV and no symmetry, at 0 K and without vibrations, dispersion or spin–orbit coupling. Each charge starts from its own lowest site, structure and spin, which a search of many sites, rebonded shapes and random moves had found in r²SCAN and HSE06, without strain. Other low shapes or spins were tried again here, and any that came lower was taken. HSE06 relaxed the atoms to 0.005 eV/Å without strain, and to 0.01 at each strain of the series. DD-r²SCAN and r²SCAN each moved the atoms again, without strain. Each method has its own lattice and elastic constants, and its cutoff's middle is 390 eV in HSE06, 450 eV in DD-r²SCAN and 450 eV in r²SCAN. DD-r²SCAN is a dielectric-dependent global hybrid on r²SCAN, whose 8.5% of exact exchange is the inverse of r²SCAN's optical permittivity. G₀W₀ gives only the slope of the host's gap, on r²SCAN's orbitals and lattice and among 6×6×6 k-points, and warned that its gap or screening isn't converged. Each relaxed cell was searched for lower electronic states, with an open shell's net spin held. A strained one starts from the unstrained structure and magnetic order, so another form may come lower under strain. Dipoles come from the stress less the perfect supercell's, averaged over the defect's own symmetry. Charged formation energies have Kumagai and Oba's correction, with r²SCAN's static permittivity and its slope in the strain. Their dipoles take the band edge's own slope, in place of the program's estimated offset.", "known_error": "Against measurements, and as a share of their mean size, HSE06 missed the volumes of 12 dopants in Si, Ge, GaAs and diamond by 20% on average, the pressure shifts of 16 levels in Si, Ge, GaAs and InP by 19%, and the traceless dipoles of 6 defects in Si and diamond by 26%, with every clear sign right. Most of those levels' shifts are largely the band's own. No other host was checked, and so no oxide or nitride.", "definitions": "Strain and stress are positive in tension. The conventional cell's a lies along x and its b in the plane of x and y, and tensors are listed as xx, yy, zz, yz, xz and xy. The elastic dipole is minus the formation energy's slope in the strain, with the atoms' chemical potentials fixed. The relaxation volume is that energy's slope in the pressure, where 1 Å³ is 6.24 meV/GPa. It's the crystal's change of volume at a fixed number of sites. An atom's listed neighbours are only its nearest, and may leave out bonds that are over about a tenth longer. A charged defect's values depend on where its electrons go, and have the Fermi level tied to the valence band's top unless they name the conduction band. Where a strain splits either edge, dipoles and slopes take its mean, while the series takes the highest valence state and the lowest conduction one. Under biaxial strain the crystal is a film on the named plane with a free face, and under uniaxial stress a bar along the named direction with free sides, both by linear elasticity. Planes or directions that are alike in HSE06 are listed apart where another method tells them apart. They may be alike only by chance. Otherwise that method's state has less symmetry, or a slight distortion was averaged away in HSE06, and then which of them is singled out is arbitrary. Slopes are for the printed orientation under each equivalent plane or direction. The series takes at each sign the one that lowers the energy most, as if the defect could turn. Each charge is oriented and turned by itself, so the difference of two charges' printed slopes needn't be a level's.", "notes": ["At the charge +1: Another spin lay close in the search, so the spin is uncertain.", "At the charge 0: The search's lowest state in HSE06 had three unpaired electrons. A distorted one with a single unpaired electron was chosen by hand instead, as the likelier real state, so it needn't be HSE06's lowest.", "At the charge -1: Another spin lay close in the search, so the spin is uncertain.", "At a uniaxial strain of +1% in HSE06, the charge 0 may have changed its form, as an atom moved 0.19 Å and its energy is 16 meV lower than the stresses account for.", "At a uniaxial strain of -1% in HSE06, the charge -2 may have changed its form, as its energy is 16 meV lower than the stresses account for."], "host_crystal": {"space_group": "Fd-3m", "a_b_c_Å": {"HSE06": [5.439, 5.439, 5.439], "DD-r²SCAN": [5.438, 5.438, 5.438], "r²SCAN": [5.444, 5.444, 5.444]}, "volume_per_atom_Å3": {"HSE06": 20.11, "DD-r²SCAN": 20.1, "r²SCAN": 20.17}, "bulk_modulus_GPa": {"HSE06": 98, "DD-r²SCAN": 99, "r²SCAN": 97}, "elastic_constants_in_HSE06_GPa": {"C11": 169, "C12": 63, "C44": 81}, "band_gap_eV": {"HSE06": 1.14, "DD-r²SCAN": 1.13, "r²SCAN": 0.77}, "gap_under_pressure_meV_per_GPa": {"HSE06": -17.8, "DD-r²SCAN": -17.0, "r²SCAN": -17.7, "G₀W₀": -15.4}, "dipole_to_add_per_unit_charge_for_the_conduction_band_in_HSE06_eV": [-1.7, -1.7, -1.7, 0.0, 0.0, 0.0]}, "states": [{"charge": 1, "net_spin_μB": 0, "structure_in_HSE06": {"point_group_within_0.04_Å": "-42m", "in_words": "One Cu has 4 Si at 2.35 Å, and lies on a site of Si, which in the perfect crystal has 4 neighbours at a mean 2.35 Å.", "nearest_atoms_Å": ["Cu 0.00 0.00 0.00", "Si 1.28 1.50 1.28", "Si 1.28 -1.50 -1.28", "Si -1.28 1.50 -1.28", "Si -1.28 -1.50 1.28"]}, "Bader_charges_and_volumes_in_HSE06": "Cu -0.33 e and 18.7 Å³", "elastic_dipole_eV": {"HSE06": [-6.7, 8.4, -6.7, 0.0, 0.0, 0.0], "DD-r²SCAN": [-6.9, 7.6, -6.9, 0.0, 0.0, 0.0], "r²SCAN": [-6.6, 7.0, -6.6, 0.0, 0.0, 0.0]}, "relaxation_volume_Å3": {"HSE06": -2.8, "DD-r²SCAN": -3.3, "r²SCAN": -3.4}, "relaxation_volume_with_the_Fermi_level_at_the_conduction_band_Å3": {"HSE06": -5.6, "DD-r²SCAN": -6.0, "r²SCAN": -6.2}, "slopes_of_the_formation_energy": {"meV_per_%_of_biaxial_strain": {"(0 0 1), (1 0 0)": {"HSE06": -67, "DD-r²SCAN": -58, "r²SCAN": -53}, "(0 1 0)": {"HSE06": 197, "DD-r²SCAN": 194, "r²SCAN": 183}}, "meV_per_%_of_strain_under_uniaxial_stress": {"[1 1 0], [1 -1 0], [0 1 1], [0 1 -1]": {"HSE06": -31, "DD-r²SCAN": -27, "r²SCAN": -25}, "[1 0 -1], [1 0 1]": {"HSE06": 92, "DD-r²SCAN": 91, "r²SCAN": 86}}}}, {"charge": 0, "net_spin_μB": 1, "structure_in_HSE06": {"point_group_within_0.04_Å": "mm2", "in_words": "One Cu has 4 Si at 2.32 to 2.34 Å, and lies on a site of Si, which in the perfect crystal has 4 neighbours at a mean 2.35 Å. The largest moments, in μB, are 0.17 on Cu, 0.17 on Si and 0.17 on Si.", "nearest_atoms_Å": ["Cu 0.00 0.00 0.00", "Si 1.32 1.37 1.32", "Si -1.32 1.37 -1.32", "Si 1.24 -1.54 -1.24", "Si -1.24 -1.54 1.24"]}, "Bader_charges_and_volumes_in_HSE06": "Cu -0.33 e and 18.3 Å³", "elastic_dipole_eV": {"HSE06": [-5.7, 5.7, -5.7, 0.0, 4.8, 0.0], "DD-r²SCAN": [-5.9, 5.1, -5.9, 0.0, 4.6, 0.0], "r²SCAN": [-8.7, 4.5, -2.6, 0.0, 0.0, 0.0]}, "relaxation_volume_Å3": {"HSE06": -3.1, "DD-r²SCAN": -3.6, "r²SCAN": -3.8}, "slopes_of_the_formation_energy": {"meV_per_%_of_biaxial_strain": {"(0 0 1)": {"HSE06": -42, "DD-r²SCAN": -35, "r²SCAN": 23}, "(0 1 0)": {"HSE06": 155, "DD-r²SCAN": 155, "r²SCAN": 145}, "(1 0 0)": {"HSE06": -42, "DD-r²SCAN": -35, "r²SCAN": -82}}, "meV_per_%_of_strain_under_uniaxial_stress": {"[1 1 0], [1 -1 0]": {"HSE06": -20, "DD-r²SCAN": -16, "r²SCAN": 11}, "[1 0 -1]": {"HSE06": 124, "DD-r²SCAN": 122, "r²SCAN": 68}, "[0 1 1], [0 1 -1]": {"HSE06": -20, "DD-r²SCAN": -16, "r²SCAN": -38}, "[1 0 1]": {"HSE06": 21, "DD-r²SCAN": 24, "r²SCAN": 68}}}}, {"charge": -1, "net_spin_μB": 0, "structure_in_HSE06": {"point_group_within_0.04_Å": "-42m", "in_words": "One Cu has 4 Si at 2.29 Å, and lies on a site of Si, which in the perfect crystal has 4 neighbours at a mean 2.35 Å.", "nearest_atoms_Å": ["Cu 0.00 0.00 0.00", "Si 1.39 1.18 1.39", "Si 1.39 -1.18 -1.39", "Si -1.39 1.18 -1.39", "Si -1.39 -1.18 1.39"]}, "Bader_charges_and_volumes_in_HSE06": "Cu -0.35 e and 17.8 Å³", "elastic_dipole_eV": {"HSE06": [1.9, -11.0, 1.9, 0.0, 0.0, 0.0], "DD-r²SCAN": [1.6, -11.3, 1.6, 0.0, 0.0, 0.0], "r²SCAN": [1.5, -11.1, 1.5, 0.0, 0.0, 0.0]}, "relaxation_volume_Å3": {"HSE06": -3.9, "DD-r²SCAN": -4.4, "r²SCAN": -4.5}, "relaxation_volume_with_the_Fermi_level_at_the_conduction_band_Å3": {"HSE06": -1.0, "DD-r²SCAN": -1.7, "r²SCAN": -1.7}, "slopes_of_the_formation_energy": {"meV_per_%_of_biaxial_strain": {"(0 0 1), (1 0 0)": {"HSE06": 105, "DD-r²SCAN": 109, "r²SCAN": 107}, "(0 1 0)": {"HSE06": -121, "DD-r²SCAN": -115, "r²SCAN": -110}}, "meV_per_%_of_strain_under_uniaxial_stress": {"[1 1 0], [1 -1 0], [0 1 1], [0 1 -1]": {"HSE06": 49, "DD-r²SCAN": 51, "r²SCAN": 50}, "[1 0 -1], [1 0 1]": {"HSE06": -56, "DD-r²SCAN": -54, "r²SCAN": -52}}}}, {"charge": -2, "net_spin_μB": 1, "structure_in_HSE06": {"point_group_within_0.04_Å": "-42m", "in_words": "One Cu has 4 Si at 2.27 Å, and lies on a site of Si, which in the perfect crystal has 4 neighbours at a mean 2.35 Å. The largest moments, in μB, are 0.21 on Cu.", "nearest_atoms_Å": ["Cu 0.00 0.00 0.00", "Si 1.35 1.24 1.35", "Si 1.35 -1.24 -1.35", "Si -1.35 1.24 -1.35", "Si -1.35 -1.24 1.35"]}, "Bader_charges_and_volumes_in_HSE06": "Cu -0.35 e and 17.5 Å³", "elastic_dipole_eV": {"HSE06": [0.3, -6.4, 0.3, 0.0, 0.0, 0.0], "DD-r²SCAN": [-0.2, -6.8, -0.2, 0.0, 0.0, 0.0], "r²SCAN": [-0.3, -6.7, -0.3, 0.0, 0.0, 0.0]}, "relaxation_volume_Å3": {"HSE06": -3.1, "DD-r²SCAN": -3.9, "r²SCAN": -4.1}, "relaxation_volume_with_the_Fermi_level_at_the_conduction_band_Å3": {"HSE06": 2.6, "DD-r²SCAN": 1.6, "r²SCAN": 1.6}, "slopes_of_the_formation_energy": {"meV_per_%_of_biaxial_strain": {"(0 0 1), (1 0 0)": {"HSE06": 63, "DD-r²SCAN": 68, "r²SCAN": 68}, "(0 1 0)": {"HSE06": -54, "DD-r²SCAN": -47, "r²SCAN": -43}}, "meV_per_%_of_strain_under_uniaxial_stress": {"[1 1 0], [1 -1 0], [0 1 1], [0 1 -1]": {"HSE06": 29, "DD-r²SCAN": 32, "r²SCAN": 32}, "[1 0 -1], [1 0 1]": {"HSE06": -25, "DD-r²SCAN": -22, "r²SCAN": -20}}}}], "levels": [{"transition": "(+1/0)", "above_the_valence_band_eV": {"HSE06": 0.16, "DD-r²SCAN": 0.15, "r²SCAN": 0.03}, "growth_of_its_distance_from_the_valence_band_meV_per_GPa": {"HSE06": -2, "DD-r²SCAN": -2, "r²SCAN": -2}, "growth_of_its_distance_from_the_conduction_band_meV_per_GPa": {"HSE06": -16, "DD-r²SCAN": -15, "r²SCAN": -15}}, {"transition": "(0/-1)", "above_the_valence_band_eV": {"HSE06": 0.46, "DD-r²SCAN": 0.45, "r²SCAN": 0.3}, "growth_of_its_distance_from_the_valence_band_meV_per_GPa": {"HSE06": -5, "DD-r²SCAN": -5, "r²SCAN": -5}, "growth_of_its_distance_from_the_conduction_band_meV_per_GPa": {"HSE06": -13, "DD-r²SCAN": -12, "r²SCAN": -13}}, {"transition": "(-1/-2)", "above_the_valence_band_eV": {"HSE06": 0.97, "DD-r²SCAN": 0.93, "r²SCAN": 0.76}, "growth_of_its_distance_from_the_valence_band_meV_per_GPa": {"HSE06": 5, "DD-r²SCAN": 3, "r²SCAN": 3}, "growth_of_its_distance_from_the_conduction_band_meV_per_GPa": {"HSE06": -23, "DD-r²SCAN": -20, "r²SCAN": -20}}], "agreement_of_the_methods": "Each of the defect's volumes and slopes has 3 methods. Of the 31 that aren't close to zero, they differ on the sign of 2 (the biaxial slope for the charge 0 on (0 0 1) and the uniaxial slope for the charge 0 on [1 1 0]), and their range is a median 19% of the largest size. They agree on the order of the charges' volumes.", "series_in_HSE06": {"hydrostatic_pressure": {"volume_change_%": [-1.5, 0.0, 1.5], "pressure_GPa": [1.52, 0.0, -1.42], "band_gap_eV": [1.109, 1.136, 1.162], "charge_+1": {"change_in_formation_energy_meV": [-28, 0, 22], "the_same_at_the_conduction_band_meV": [-55, 0, 48], "mean_distance_from_Cu_to_its_4_nearest_Si_Å": [2.334, 2.351, 2.368]}, "charge_0": {"change_in_formation_energy_meV": [-31, 0, 25], "mean_distance_from_Cu_to_its_4_nearest_Si_Å": [2.312, 2.328, 2.344]}, "charge_-1": {"change_in_formation_energy_meV": [-39, 0, 33], "mean_distance_from_Cu_to_its_4_nearest_Si_Å": [2.28, 2.294, 2.309]}, "charge_-2": {"change_in_formation_energy_meV": [-31, 0, 26], "mean_distance_from_Cu_to_its_4_nearest_Si_Å": [2.261, 2.275, 2.288]}, "(+1/0)_above_the_valence_band_eV": [0.155, 0.158, 0.162], "(0/-1)_above_the_valence_band_eV": [0.456, 0.464, 0.471], "(-1/-2)_above_the_valence_band_eV": [0.979, 0.972, 0.965]}, "biaxial_strain_on_(0 0 1)_unless_another_is_named": {"strain_%": [-2.0, -1.0, 0.0, 1.0, 2.0], "stress_GPa": [-3.92, -1.9, 0.0, 1.8, 3.49], "volume_change_per_unit_strain": 1.26, "band_gap_eV": [0.89, 1.015, 1.136, 0.965, 0.799], "rise_of_the_valence_top_beyond_its_mean_slope_meV": [97, 46, 0, 86, 169], "what_spin–orbit_coupling_would_add_to_that_rise_meV": [0, 0, 0, -14, -16], "charge_+1": {"plane": ["(0 1 0)", "(0 1 0)", null, "(0 0 1)", "(0 0 1)"], "change_in_formation_energy_meV": [-372, -169, 0, 12, 10], "the_same_at_the_conduction_band_meV": [-618, -290, 0, -159, -327], "mean_distance_from_Cu_to_its_4_nearest_Si_Å": [2.32, 2.335, 2.351, 2.364, 2.377]}, "charge_0": {"plane": ["(0 1 0)", "(0 1 0)", null, "(0 0 1)", "(0 0 1)"], "change_in_formation_energy_meV": [-367, -169, 0, -84, -184], "mean_distance_from_Cu_to_its_4_nearest_Si_Å": [2.3, 2.313, 2.328, 2.339, 2.351]}, "charge_-1": {"plane": ["(0 0 1)", "(0 0 1)", null, "(0 1 0)", "(0 1 0)"], "change_in_formation_energy_meV": [-344, -160, 0, -206, -408], "mean_distance_from_Cu_to_its_4_nearest_Si_Å": [2.271, 2.282, 2.294, 2.306, 2.317]}, "charge_-2": {"plane": ["(0 0 1)", "(0 0 1)", null, "(0 1 0)", "(0 1 0)"], "change_in_formation_energy_meV": [-344, -161, 0, -227, -453], "mean_distance_from_Cu_to_its_4_nearest_Si_Å": [2.252, 2.263, 2.275, 2.286, 2.297]}, "(+1/0)_above_the_valence_band_eV": [0.163, 0.158, 0.158, 0.062, -0.036], "notes": ["At +2%, (+1/0) lies in the valence band, so the charge +1 isn't stable in the gap there, though the supercell holds it.", "At -2% and +2%, (-1/-2) lies in the conduction band, so the charge -2 isn't stable in the gap there, though the supercell holds it."], "(0/-1)_above_the_valence_band_eV": [0.487, 0.473, 0.464, 0.342, 0.241], "(-1/-2)_above_the_valence_band_eV": [0.971, 0.971, 0.972, 0.95, 0.926]}, "uniaxial_stress_along_[1 1 0]_unless_another_is_named": {"strain_%": [-1.0, 0.0, 1.0], "stress_GPa": [-1.76, 0.0, 1.7], "volume_change_per_unit_strain": 0.59, "band_gap_eV": [1.027, 1.136, 1.048], "rise_of_the_valence_top_beyond_its_mean_slope_meV": [74, 0, 40], "what_spin–orbit_coupling_would_add_to_that_rise_meV": [-13, 0, -5], "charge_+1": {"direction": ["[1 0 -1]", null, "[1 1 0]"], "change_in_formation_energy_meV": [-26, 0, -8], "the_same_at_the_conduction_band_meV": [-135, 0, -96], "mean_distance_from_Cu_to_its_4_nearest_Si_Å": [2.343, 2.351, 2.358]}, "charge_0": {"direction": ["[1 0 -1]", null, "[1 1 0]"], "change_in_formation_energy_meV": [-133, 0, -67], "mean_distance_from_Cu_to_its_4_nearest_Si_Å": [2.321, 2.328, 2.338]}, "charge_-1": {"direction": ["[1 1 0]", null, "[1 0 -1]"], "change_in_formation_energy_meV": [-150, 0, -96], "mean_distance_from_Cu_to_its_4_nearest_Si_Å": [2.288, 2.294, 2.3]}, "charge_-2": {"direction": ["[1 1 0]", null, "[1 0 -1]"], "change_in_formation_energy_meV": [-222, 0, -105], "mean_distance_from_Cu_to_its_4_nearest_Si_Å": [2.27, 2.275, 2.28]}, "(+1/0)_above_the_valence_band_eV": [0.052, 0.158, 0.1], "(0/-1)_above_the_valence_band_eV": [0.446, 0.464, 0.435], "(-1/-2)_above_the_valence_band_eV": [0.9, 0.972, 0.962]}}, "run_times": ["r²SCAN relaxation and search for lower states of the perfect supercell, in the DFT code (256 atoms): 158 s on 16 vCPUs (AMD EPYC).", "r²SCAN relaxation, in the DFT code, 7 runs (256 atoms): 100 to 941 s each on 8 vCPUs (AMD EPYC).", "HSE06 relaxation and search for lower states of the perfect supercell, in the DFT code (256 atoms): 30 s on one H200.", "HSE06 relaxation, in the DFT code, 3 runs (256 atoms): 16 to 31 s each on one H200.", "HSE06 relaxation, in the DFT code (256 atoms): 16 s on one H100.", "HSE06 relaxation and search for lower states, in the DFT code, 6 runs (256 atoms): 48 to 127 s each on one H200.", "HSE06 relaxations and searches for lower states under strain of the perfect supercell, in the DFT code, 3 runs (256 atoms): 59 to 105 s each on one H100.", "HSE06 relaxations and searches for lower states under strain of the perfect supercell, in the DFT code, 2 runs (256 atoms): 56 to 61 s each on one H200.", "HSE06 relaxations and searches for lower states under strain, in the DFT code, 4 runs (256 atoms): 294 to 385 s each on one H200.", "DD-r²SCAN relaxation and search for lower states of the perfect supercell, in the DFT code (256 atoms): 47 s on one H200.", "DD-r²SCAN relaxation and search for lower states, in the DFT code, 3 runs (256 atoms): 55 to 70 s each on one H200.", "DD-r²SCAN relaxation and search for lower states, in the DFT code (256 atoms): 94 s on one H100.", "r²SCAN relaxation and search for lower states, in the DFT code, 4 runs (256 atoms): 255 to 975 s each on 16 vCPUs (AMD EPYC, Intel Xeon)."]}